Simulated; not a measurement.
{"material": "P4/mmm TaRu(111) on Fdd2 Au₂O₃(110)", "family": "metals on semiconductors and insulators", "design": {"substrate": "Au2O3", "film": "TaRu", "fit": 1}, "method": "One abrupt interface between two stoichiometric slabs in vacuum, at 0 K, with the film strained to the substrate. Indices are on the axes of each space group's standard setting. Each crystal was relaxed beforehand in r²SCAN+rVV10 in VASP. The learned potential PET-MAD ranked its faces and endings, and with D3 chose the arrangement, and but for magnetic metals and some other magnets set the film's thinning and inner displacements and each slab's far face, which DFT holds as they are. r²SCAN+rVV10 in our DFT code (PAW, 480 eV, dipole correction) relaxed up to 6 Å on each side of the interface, and the same atoms of each slab alone, for up to three pairs of endings. The values are those of the pair with the highest work of separation less the cost of its two cuts, which is the potential's less what the bare slabs gain in DFT. Band edges are those of the unstrained bulk crystals in HSE06, plus any spin–orbit shift from r²SCAN in VASP, lined up by the atoms' potentials in each slab's middle, and followed to the interface along any field there.", "check_against_measurements": {"summary": "The barriers were compared with published measurements on 249 pairs, whatever face was measured and with a pair's two barriers related by its measured gap, and were 0.45 eV off for electrons and 0.53 for holes (root mean square), with the largest misses on wide gaps. Their differences between two substrates under one metal beat predicting none, though for electrons only narrowly without the gaps of over 5 eV, but those between two metals on one substrate didn't: they were 0.44 eV off against 0.38, though 70% of those measured at 0.2 eV or more had the right sign. The works were compared with those of 62 pairs, mostly from liquid drops on ceramics or glass and then raised by 28% (the median by which the solid metals' calculated surface energies exceed their liquids' measured surface tensions), and were 0.76 J/m² too high on average, most of all on nitrides, SiC and diamond, and their differences were worse than predicting none (1.04 against 0.54 J/m²). The dipole is unchecked. Where two metals' barriers were calculated to differ by 0.65 eV or more, the measured difference was typically a third of that, so a ranking of metals is the calculation's, and may not hold in real contacts. The 25 electron barriers that were calculated at 0.6 eV or less, with 1.5 eV or more for holes, were 0.5 eV too low on average. About a fifth of the library was added after this comparison: most of its magnets, ordered alloys and semimetals, every crystal of over 24 atoms, and those with Pr, Nd or a noble gas. Eleven electron barriers with those metals, seven of them Cr's, were then 0.77 eV off, or 0.43 without Cr on BN, which was 2.2 eV too low. Three more were stopped unfinished.", "properties": {"electron barrier": {"bar": "missed, with an error in a change of substrate of 0.63 eV, against a bar of 0.40 and 1.31 for predicting no change", "least_change_taken_as_resolved": "0.65 eV"}, "hole barrier": {"bar": "missed, with an error in a change of substrate of 0.80 eV, against a bar of 0.40 and 1.71 for predicting no change", "least_change_taken_as_resolved": "0.8 eV"}}, "failed": {"a barrier's change between two metals on one substrate": "an error of 0.44 eV, against a bar of 0.40 and 0.38 for predicting no change", "work of separation": "an error in a change of 1.04 J/m², against a bar of 0.45 and 0.54 for predicting no change"}}, "known_limit": "Against measurements of liquid metals on crystals with a gap, this method's works of separation did worse than predicting no change. They are those of ideal, clean faces, and can be many times the measured ones, above all on diamond, SiC and nitrides. Our DFT code often warns that a k-mesh, which is shifted off Γ, lacks the crystal's symmetry. For 107 bulk crystals with that warning, the HSE06 gaps were within 0.1 eV of VASP's. Its effect on the slabs is untested.", "warnings": ["Nothing tests how far the two crystals would react in time, or whether this interface could be grown. Other faces, endings or oxygen contents can give very different values."], "caution": "Some of these results are doubtful; see the notes after them.", "substrate": {"formula": "Au2O3", "space_group": "Fdd2", "lattice_lengths_A": [10.542, 12.862, 3.847], "face": "(110)", "cells_in_the_ending": 1, "outer_planes_before_relaxing": "O, Au at 0.7 Å, AuO₂ at 1.4 Å, AuO₂ at 2.7 Å (the cut goes through a plane of O₂, and leaves it partly filled, with O)", "on_the_relaxed_bare_face": "each element's outermost atom lies at a depth of 0.0 Å for O and 0.4 Å for Au", "hse06_gap_eV": 2.5, "r2scan_rvv10_gap_without_spin_orbit_coupling_eV": 1.28, "spin_orbit_coupling_included": true, "bare_ionisation_energy_eV": 7.28, "bare_electron_affinity_eV": 4.78}, "film": {"formula": "TaRu", "space_group": "P4/mmm", "lattice_lengths_A": [3.042, 3.042, 3.378], "face": "(111)", "cells_in_the_ending": 1, "outer_planes_before_relaxing": "Ta, Ru at 0.9 Å, Ta at 1.8 Å, Ru at 2.7 Å", "on_the_relaxed_bare_face": "each element's outermost atom lies at a depth of 0.0 Å for Ta and 0.7 Å for Ru", "note": "The lattice lengths are the unstrained crystal's, and the bare levels the strained film's.", "bare_work_function_eV": 3.38}, "fit": "4 cells of TaRu(111) on 2 of Au₂O₃(110), with [11-2] along [001], in 64.0 Å² and 176 atoms; the film is strained by −3.4% and −3.9% in the plane and +4.7% along its normal", "values": {"electron_barrier_eV": 1.01, "hole_barrier_eV": 1.5, "work_of_separation_J_per_m2": 8.46, "shortest_distance_across_A": 1.8, "interface_dipole_eV": -2.4}, "standard_errors": {}, "definitions": {"electron_barrier_eV": "The substrate's conduction edge less the Fermi level.", "hole_barrier_eV": "The Fermi level less the substrate's valence edge.", "work_of_separation_J_per_m2": "The energy to part the interface into two relaxed slabs, with the film still strained.", "shortest_distance_across_A": "The shortest distance between an atom of the substrate and one of the film.", "interface_dipole_eV": "How far joining raises the film's levels against the substrate's, from where a common vacuum level puts them."}, "search": ["the learned potential PET-MAD, with D3's dispersion, relaxed 32 placings of 2 pairs of endings, and has a work of separation of 8.37 J/m² for this one", "Au₂O₃ ends, before relaxing and in one cell of its face, in O, Au at 0.7 Å, AuO₂ at 1.4 Å, AuO₂ at 2.7 Å (the cut goes through a plane of O₂, and leaves it partly filled, with O)", "TaRu ends, before relaxing and in one cell of its face, in Ta, Ru at 0.9 Å, Ta at 1.8 Å, Ru at 2.7 Å"], "other_endings": [], "bonding": "shortest distance across 1.80 Å (Ta–O, the film's atom first); contacts within 1.17 times their covalent radii and 0.7 Å of both atoms' shortest: Ta–O 15.6 per nm² at 1.80–2.05 Å, Ru–O 3.1 per nm² at 2.12–2.14 Å, Ta–Au 1.6 per nm² at 2.59 Å, Ru–Au 1.6 per nm² at 2.88 Å", "structure": {"cell_A": [[7.694, 0.0, 0.0], [0.0, 8.315, 0.0], [0.0, 0.0, 51.2]], "symbols": "O Au O Au O O Au O Au O O Au O Au O O Au O Au O O Au O Au O O Au O Au O O Au O Au O O Au O Au O O Au O Au O O Au O Au O O Au O Au O O Au O Au O O Au O Au O O Au O Au O O Au O Au O O Au O Au O O Au O Au O O Au O Au O O Au O Au O O Au O Au O O Au O Au O O Au O Au O O Au O Au O O Au O Au O Ru Ta Ru Ta Ru Ta Ru Ta Ru Ta Ru Ta Ru Ta Ru Ta Ru Ta Ru Ta Ru Ta Ru Ta Ru Ta Ru Ta Ru Ta Ru Ta Ru Ta Ru Ta Ru Ta Ru Ta Ru Ta Ru Ta Ru Ta Ru Ta Ru Ta Ru Ta Ru Ta Ru Ta", "substrate_atoms": 120, "positions_from_the_learned_potential_A": [[0.17, 3.61, 6.83], [4.16, 5.36, 7.73], [3.36, 1.01, 7.98], [2.75, 2.86, 8.15], [2.24, 5.01, 8.2], [0.48, 6.81, 9.22], [0.86, 0.48, 9.34], [1.38, 2.39, 9.6], [1.89, 5.62, 10.16], [2.16, 0.02, 10.79], [3.13, 4.24, 10.8], [1.9, 2.88, 11.51], [1.44, 6.02, 12.06], [0.94, 7.96, 12.27], [0.48, 1.62, 12.33], [2.41, 3.5, 13.38], [2.86, 5.48, 13.44], [3.37, 7.42, 13.67], [3.83, 2.24, 14.18], [0.26, 5.05, 14.89], [1.22, 0.89, 14.89], [3.83, 7.87, 15.6], [3.37, 2.68, 16.11], [2.86, 4.62, 16.35], [2.41, 6.6, 16.41], [0.48, 0.16, 17.45], [0.94, 2.14, 17.51], [1.44, 4.08, 17.75], [1.9, 7.21, 18.26], [2.18, 1.71, 18.97], [3.15, 5.87, 18.97], [1.9, 4.52, 19.68], [1.44, 7.66, 20.19], [0.94, 1.28, 20.42], [0.48, 3.26, 20.48], [2.41, 5.14, 21.53], [2.86, 7.12, 21.59], [3.37, 0.74, 21.83], [3.83, 3.87, 22.33], [0.26, 6.68, 23.05], [1.22, 2.53, 23.05], [3.83, 1.18, 23.76], [3.37, 4.32, 24.26], [2.86, 6.25, 24.5], [2.41, 8.23, 24.56], [0.47, 1.75, 25.61], [0.93, 3.71, 25.71], [1.49, 5.65, 25.99], [1.84, 0.42, 26.45], [2.22, 3.19, 27.08], [3.17, 7.43, 27.22], [2.12, 5.92, 27.89], [1.33, 0.85, 28.33], [1.12, 2.82, 28.68], [0.77, 4.76, 28.93], [2.98, 5.97, 29.7], [4.67, 8.05, 29.54], [4.34, 2.59, 30.59], [5.91, 7.64, 31.78], [3.28, 5.0, 32.22], [4.01, 3.61, 6.83], [0.32, 5.36, 7.73], [7.21, 1.01, 7.98], [6.6, 2.86, 8.15], [6.08, 5.01, 8.2], [4.33, 6.81, 9.22], [4.71, 0.48, 9.34], [5.23, 2.39, 9.6], [5.74, 5.62, 10.16], [6.0, 0.02, 10.79], [6.98, 4.24, 10.8], [5.75, 2.88, 11.51], [5.28, 6.02, 12.06], [4.79, 7.96, 12.27], [4.33, 1.62, 12.33], [6.25, 3.5, 13.38], [6.71, 5.48, 13.44], [7.21, 7.42, 13.67], [7.67, 2.24, 14.18], [4.11, 5.05, 14.89], [5.07, 0.89, 14.89], [7.67, 7.87, 15.6], [7.21, 2.68, 16.11], [6.71, 4.62, 16.35], [6.25, 6.6, 16.41], [4.33, 0.16, 17.45], [4.79, 2.14, 17.51], [5.29, 4.08, 17.75], [5.75, 7.21, 18.26], [6.03, 1.71, 18.97], [6.99, 5.87, 18.97], [5.75, 4.52, 19.68], [5.29, 7.66, 20.19], [4.79, 1.28, 20.42], [4.33, 3.26, 20.48], [6.25, 5.14, 21.53], [6.71, 7.12, 21.59], [7.21, 0.74, 21.83], [7.67, 3.87, 22.33], [4.11, 6.68, 23.05], [5.07, 2.53, 23.05], [7.67, 1.18, 23.76], [7.21, 4.32, 24.26], [6.71, 6.25, 24.5], [6.25, 8.23, 24.56], [4.23, 1.84, 25.54], [4.79, 3.8, 25.71], [5.37, 5.69, 25.94], [5.62, 0.58, 26.34], [6.12, 3.35, 27.12], [7.03, 7.68, 26.98], [6.18, 6.21, 27.92], [4.73, 1.17, 28.06], [5.17, 2.94, 28.74], [5.54, 4.8, 29.45], [2.25, 0.76, 31.03], [7.63, 7.85, 29.56], [0.07, 2.63, 30.39], [0.63, 5.69, 30.96], [6.03, 4.29, 32.23], [2.56, 3.53, 44.37], [3.93, 1.45, 43.79], [1.36, 1.45, 42.67], [2.7, 3.53, 41.87], [4.01, 1.45, 40.92], [1.51, 1.45, 39.93], [2.86, 3.53, 39.01], [4.23, 1.45, 38.06], [1.75, 1.47, 37.06], [3.0, 3.57, 36.14], [4.39, 1.46, 35.36], [1.75, 1.47, 34.3], [3.16, 3.36, 33.56], [0.99, 8.17, 32.03], [6.41, 5.61, 44.37], [0.08, 3.53, 43.79], [5.21, 3.53, 42.67], [6.55, 5.61, 41.87], [0.16, 3.53, 40.92], [5.35, 3.53, 39.93], [6.71, 5.61, 39.01], [0.38, 3.53, 38.06], [5.54, 3.53, 37.11], [6.91, 5.56, 36.13], [0.51, 3.6, 35.16], [5.59, 3.55, 34.11], [7.02, 5.7, 33.47], [4.09, 1.49, 32.04], [2.56, 7.69, 44.37], [3.93, 5.61, 43.79], [1.36, 5.61, 42.67], [2.7, 7.69, 41.87], [4.01, 5.61, 40.92], [1.51, 5.61, 39.93], [2.86, 7.69, 39.01], [4.23, 5.61, 38.06], [1.71, 5.6, 37.05], [2.98, 7.65, 36.18], [4.35, 5.59, 35.34], [1.88, 5.58, 33.55], [3.06, 7.76, 33.69], [0.04, 3.24, 32.07], [6.41, 1.45, 44.37], [0.08, 7.69, 43.79], [5.21, 7.69, 42.67], [6.55, 1.45, 41.87], [0.16, 7.69, 40.92], [5.35, 7.69, 39.93], [6.71, 1.45, 39.01], [0.38, 7.69, 38.06], [5.59, 7.69, 37.1], [6.91, 1.51, 36.19], [0.48, 7.66, 35.28], [5.58, 7.66, 34.36], [6.86, 1.4, 33.53], [4.42, 5.61, 30.75]], "relaxed_positions_A": [[0.17, 3.61, 6.83], [4.16, 5.36, 7.73], [3.36, 1.01, 7.98], [2.75, 2.86, 8.15], [2.24, 5.01, 8.2], [0.48, 6.81, 9.22], [0.86, 0.48, 9.34], [1.38, 2.39, 9.6], [1.89, 5.62, 10.16], [2.16, 0.02, 10.79], [3.13, 4.24, 10.8], [1.9, 2.88, 11.51], [1.44, 6.02, 12.06], [0.94, 7.96, 12.27], [0.48, 1.62, 12.33], [2.41, 3.5, 13.38], [2.86, 5.48, 13.44], [3.37, 7.42, 13.67], [3.83, 2.24, 14.18], [0.26, 5.05, 14.89], [1.22, 0.89, 14.89], [3.83, 7.87, 15.6], [3.37, 2.68, 16.11], [2.86, 4.62, 16.35], [2.41, 6.6, 16.41], [0.48, 0.16, 17.45], [0.94, 2.14, 17.51], [1.44, 4.08, 17.75], [1.9, 7.21, 18.26], [2.18, 1.71, 18.97], [3.15, 5.87, 18.97], [1.9, 4.52, 19.68], [1.44, 7.66, 20.19], [0.94, 1.28, 20.42], [0.48, 3.26, 20.48], [2.41, 5.14, 21.53], [2.86, 7.12, 21.59], [3.37, 0.74, 21.83], [3.83, 3.87, 22.33], [0.26, 6.68, 23.05], [1.22, 2.53, 23.05], [3.83, 1.18, 23.76], [3.37, 4.32, 24.26], [2.86, 6.25, 24.5], [2.41, 8.23, 24.56], [0.49, 1.77, 25.61], [0.94, 3.75, 25.67], [1.46, 5.71, 25.96], [1.89, 0.47, 26.44], [2.22, 3.24, 27.06], [3.19, 7.46, 27.17], [2.09, 5.99, 27.85], [1.45, 0.91, 28.37], [1.15, 2.86, 28.64], [0.75, 4.8, 28.82], [2.88, 6.03, 29.71], [4.59, 7.99, 29.45], [4.31, 2.59, 30.51], [5.86, 7.71, 31.69], [3.15, 4.94, 32.16], [4.01, 3.61, 6.83], [0.32, 5.36, 7.73], [7.21, 1.01, 7.98], [6.6, 2.86, 8.15], [6.08, 5.01, 8.2], [4.33, 6.81, 9.22], [4.71, 0.48, 9.34], [5.23, 2.39, 9.6], [5.74, 5.62, 10.16], [6.0, 0.02, 10.79], [6.98, 4.24, 10.8], [5.75, 2.88, 11.51], [5.28, 6.02, 12.06], [4.79, 7.96, 12.27], [4.33, 1.62, 12.33], [6.25, 3.5, 13.38], [6.71, 5.48, 13.44], [7.21, 7.42, 13.67], [7.67, 2.24, 14.18], [4.11, 5.05, 14.89], [5.07, 0.89, 14.89], [7.67, 7.87, 15.6], [7.21, 2.68, 16.11], [6.71, 4.62, 16.35], [6.25, 6.6, 16.41], [4.33, 0.16, 17.45], [4.79, 2.14, 17.51], [5.29, 4.08, 17.75], [5.75, 7.21, 18.26], [6.03, 1.71, 18.97], [6.99, 5.87, 18.97], [5.75, 4.52, 19.68], [5.29, 7.66, 20.19], [4.79, 1.28, 20.42], [4.33, 3.26, 20.48], [6.25, 5.14, 21.53], [6.71, 7.12, 21.59], [7.21, 0.74, 21.83], [7.67, 3.87, 22.33], [4.11, 6.68, 23.05], [5.07, 2.53, 23.05], [7.67, 1.18, 23.76], [7.21, 4.32, 24.26], [6.71, 6.25, 24.5], [6.25, 8.23, 24.56], [4.25, 1.86, 25.56], [4.79, 3.83, 25.66], [5.34, 5.73, 25.89], [5.63, 0.61, 26.33], [6.1, 3.43, 27.07], [6.99, 7.74, 27.09], [6.16, 6.19, 28.03], [4.77, 1.21, 28.01], [5.15, 2.98, 28.7], [5.42, 4.81, 29.46], [2.21, 0.8, 30.96], [7.6, 8.08, 29.41], [0.14, 2.6, 30.36], [0.5, 5.72, 30.87], [5.99, 4.24, 32.2], [2.57, 3.47, 44.31], [3.94, 1.39, 43.74], [1.37, 1.39, 42.61], [2.71, 3.47, 41.82], [4.02, 1.39, 40.87], [1.52, 1.39, 39.87], [2.87, 3.47, 38.96], [4.24, 1.39, 38.01], [1.75, 1.4, 37.01], [3.0, 3.51, 36.1], [4.37, 1.39, 35.29], [1.74, 1.41, 34.25], [3.12, 3.31, 33.54], [0.94, 8.15, 31.96], [6.42, 5.55, 44.31], [0.1, 3.47, 43.74], [5.22, 3.47, 42.61], [6.56, 5.55, 41.82], [0.17, 3.47, 40.87], [5.37, 3.47, 39.87], [6.72, 5.55, 38.96], [0.39, 3.47, 38.01], [5.57, 3.48, 37.02], [6.9, 5.52, 36.08], [0.47, 3.51, 35.15], [5.55, 3.48, 34.04], [6.97, 5.65, 33.42], [3.83, 1.39, 31.79], [2.57, 7.63, 44.31], [3.94, 5.55, 43.74], [1.37, 5.55, 42.61], [2.71, 7.63, 41.82], [4.02, 5.55, 40.87], [1.52, 5.55, 39.87], [2.87, 7.63, 38.96], [4.24, 5.55, 38.01], [1.72, 5.54, 37.0], [2.98, 7.58, 36.14], [4.34, 5.54, 35.26], [1.83, 5.55, 33.61], [3.03, 7.7, 33.6], [0.02, 3.24, 32.04], [6.42, 1.39, 44.31], [0.1, 7.63, 43.74], [5.22, 7.63, 42.61], [6.56, 1.39, 41.82], [0.17, 7.63, 40.87], [5.37, 7.63, 39.87], [6.72, 1.39, 38.96], [0.39, 7.63, 38.01], [5.6, 7.62, 37.03], [6.88, 1.42, 36.14], [0.48, 7.58, 35.21], [5.55, 7.62, 34.26], [6.96, 1.35, 33.49], [4.31, 5.61, 30.76]], "largest_force_eV_per_A": 0.054}, "notes_on_the_results": {"warnings": ["The slab of Au₂O₃ carries a field, by which its levels are put 0.13 eV lower at the interface than in its middle. The values are less sure for that.", "Alone, the slab of Au₂O₃ has states deep in its gap, as a face that isn't fully reconstructed does. Its bare levels, the dipole and the work may therefore be far from a real surface's, and so may the line-up where the crystals hardly bond.", "The joined cell has rearranged, moving an atom of O in Au₂O₃ by 4.5 Å and an atom of Ta in TaRu by 1.6 Å, and another search could end elsewhere.", "The crystals have begun to react or mix, and the values include that. These atoms have lost at least half of their shortest bonds to their own crystal, and are bonded to the other: 6 O of Au₂O₃ (from Au to Ta), 2 Au of Au₂O₃ (from O to Ta) and 1 Ta of TaRu (from Ru to O)."]}, "run_times": ["structure search with the learned potential PET-MAD and D3 (176 atoms): 672 s on 16 vCPUs (AMD EPYC).", "r²SCAN+rVV10 potentials and edges of a bulk crystal in our DFT code (10 atoms): 10 s on 16 vCPUs (AMD EPYC).", "HSE06 band edges of a bulk crystal in our DFT code (10 atoms): 13 s on 16 vCPUs (AMD EPYC).", "r²SCAN+rVV10 relaxation of a slab in our DFT code, 3 runs (56 to 176 atoms): 87 to 1,000 s each on 16 vCPUs (AMD EPYC).", "r²SCAN+rVV10 single point of a slab in our DFT code (176 atoms): 271 s on 60 vCPUs (AMD EPYC).", "r²SCAN+rVV10 single point of a slab in our DFT code, 2 runs (56 to 120 atoms): 44 to 93 s each on 16 vCPUs (AMD EPYC)."]}